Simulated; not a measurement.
{"formula": "Ba2Al6O11", "space_group": "Pnnm", "property": "orbital make-up of the electronic states", "method": {"name": "r²SCAN, with Löwdin's projections of the states", "program": "our DFT code", "known_error": "In our tests on 61 crystals, our DFT code and VASP agreed within 0.05 eV on a centre and 1 point on a share nine times in ten, but another choice of orbitals often changes a share by 10 to 60% of itself, and typically moves a centre by 0.1 eV, or by 0.3 for an early metal's d and 0.7 for a metal's p."}, "notes": ["Our DFT code projects the states on free atoms' orbitals, made orthogonal by Löwdin's method, and our own script averages over energy, so counts and shares are approximate.", "A shell's centre is the mean energy of the middle 80% of its filled states, over all its element's atoms, and its marks are the means around their 10% and 90% points. Its count includes its share of the bonds, so a formally empty shell has one too.", "What a shell has below the lowest energy that is counted, as in the 2s bands of N, O and F, is left out, so its count can be short.", "Energies are from the valence-band top, and states are counted down to −12 eV, or −17 for Ba 5p. A shell may have gaps between its marks, so its centre is a mean and needn't be a level. Weight in a distant band can pull a mark far out, and the centre too.", "The shares of the highest filled and the lowest empty state are means over any states that are degenerate with them. Those within 0.3 eV can differ, since a flatter band nearby can outweigh that state.", "The empty d shell of Ba is projected on for the shares, and not for the counts.", "The d shell of Ba is wide enough to take in part of the neighbours' states, so its weight in the filled states can be too high.", "These states are calculated without spin–orbit coupling, which would split Ba 5p.", "The remaining notes are on the crystal's structure and ground state.", "The gap in r²SCAN is typically 20 to 30% too narrow, by our tests."], "caution": "Some of these results are doubtful; see the notes after them.", "values": {"filled_shells": {"Ba 5p": {"electrons_per_atom": 5.9, "centre_eV": -10.55, "lower_mark_eV": -10.8, "upper_mark_eV": -9.2}, "Al 3p": {"electrons_per_atom": 0.7, "centre_eV": -3.48, "lower_mark_eV": -5.7, "upper_mark_eV": -1.7}, "O 2p": {"electrons_per_atom": 5.3, "centre_eV": -2.35, "lower_mark_eV": -4.9, "upper_mark_eV": -0.7}}, "shares_within_0.3_eV_of_the_valence_band_top_percent": {"O 2p": 95, "Ba 5d": 1, "Al 3p": 1, "the rest": 4}, "shares_within_0.3_eV_of_the_conduction_band_bottom_percent": {"Ba 5d": 5, "O 2p": 3, "Al 3p": 2, "the rest": 89}, "shares_of_the_highest_filled_state_percent": {"O 2p": 95, "Al 3p": 1, "Ba 5d": 1, "the rest": 4}, "shares_of_the_lowest_empty_state_percent": {"Ba 5d": 5, "O 2p": 1, "Al 3p": 1, "the rest": 93}}, "structure": {"cell": {"a": 4.923, "b": 22.766, "c": 8.483}, "sites": [["Ba", "4g", 0.0305, 0.1558, 0], ["Ba", "4g", 0.3936, 0.6386, 0], ["Al", "2a", 0, 0, 0], ["Al", "2c", 0, 0.5, 0], ["Al", "4e", 0, 0, 0.3327], ["Al", "8h", 0.011, 0.4274, 0.3194], ["Al", "8h", 0.1129, 0.2869, 0.2039], ["O", "4g", 0.0649, 0.2953, 0], ["O", "4g", 0.3274, 0.4579, 0], ["O", "4g", 0.3338, 0.0565, 0], ["O", "8h", 0.011, 0.3501, 0.3058], ["O", "8h", 0.0365, 0.7792, 0.2644], ["O", "8h", 0.1519, 0.9538, 0.1626], ["O", "8h", 0.1763, 0.5461, 0.1601]], "relaxed_in": "r²SCAN", "starting_structure": "a guess, made by putting other elements into another crystal's structure, and relaxing or resizing it with learned potentials"}, "ground_state": {"method": "r²SCAN", "program": "our DFT code", "energy_above_hull_meV_per_atom": 0, "magnetic_order": "none"}, "notes_on_the_results": {"notes": ["The highest energy at which Ba 5p holds most of the states is −10.18 eV, and the next band begins 3.95 eV above that.", "The rest of the states lies in shells that aren't named, such as most elements' outer s, or in no orbital, as between the atoms. At the conduction-band bottom it is so large that the named shells are a poor description. Most metals' empty p shells aren't projected on, so their neighbours' counts and shares take in part of that weight."]}, "run_times": {"this_property": ["Our DFT code, r²SCAN single point with density of states, 2 runs (76 atoms, 45 k-points, 231-point k-mesh for the density of states): 2.5 to 2.9 min each on 16 vCPUs (AMD EPYC).", "Of these, the runs added for the analysis of the shells (methods run: r²SCAN) used 47 vCPU-minutes.", "Of these, the runs added for the analysis of the band edges (methods run: r²SCAN) used 40 vCPU-minutes.", "A calculation may also rest on runs that weren't added for it."]}}